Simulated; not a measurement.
{"material": "Pnma MoO₃(100) on P4/nmm AgLaOS(103)", "family": "junctions of semiconductors and insulators", "design": {"substrate": "AgLaOS", "film": "MoO3", "fit": 1}, "method": "One abrupt interface between two stoichiometric slabs in vacuum, at 0 K, with the film strained to the substrate. Indices are on the axes of each space group's standard setting. Each crystal was relaxed beforehand in r²SCAN+rVV10 in VASP. The learned potential PET-MAD ranked its faces and endings, and with D3 chose the arrangement, and but for magnetic metals and some other magnets set the film's thinning and inner displacements and each slab's far face, which DFT holds as they are. r²SCAN+rVV10 in our DFT code (PAW, 480 eV, dipole correction) relaxed up to 6 Å on each side of the interface, and the same atoms of each slab alone, for up to three pairs of endings. The values are those of the pair with the highest work of separation less the cost of its two cuts, which is the potential's less what the bare slabs gain in DFT. Band edges are those of the unstrained bulk crystals in HSE06, plus any spin–orbit shift from r²SCAN in VASP, lined up by the atoms' potentials in each slab's middle, and followed to the interface along any field there.", "check_against_measurements": {"summary": "The valence offsets were compared with published measurements on 103 pairs, whatever face was measured, and the conduction offsets on 40, many of them derived from measured gaps. They were 0.91 and 0.93 eV off (root mean square). Half of the valence offsets were within 0.38 eV, but 19 missed by over 1 eV, and the worst by 3.9 eV. Sorted afterwards, those with a face that is said to be made neutral by a partly filled plane, or with a warning of a field, did no better than predicting no change, and those with a gap of over 6 eV were about 1.2 eV off. The work and the dipole are unchecked. About a fifth of the library was added after this comparison: most of its magnets, ordered alloys and semimetals, every crystal of over 24 atoms, and those with Pr, Nd or a noble gas.", "properties": {"valence offset": {"bar": "missed, with a mean error in a change of 0.92 eV, against a bar of 0.35 and 1.76 for predicting no change", "least_change_taken_as_resolved": "0.95 eV"}, "conduction offset": {"bar": "missed, with a mean error in a change of 0.70 eV, against a bar of 0.35 and 1.42 for predicting no change", "least_change_taken_as_resolved": "0.95 eV"}}}, "warnings": ["Nothing tests how far the two crystals would react in time, or whether this interface could be grown. Other faces, endings or oxygen contents can give very different values."], "caution": "Some of these results are doubtful; see the notes after them.", "substrate": {"formula": "AgLaOS", "space_group": "P4/nmm", "lattice_lengths_A": [4.052, 4.052, 9.009], "face": "(103)", "cells_in_the_ending": 1, "outer_planes_before_relaxing": "Ag, LaOS at 1.3 Å, AgLaOS at 2.3 Å", "on_the_relaxed_bare_face": "each element's outermost atom lies at a depth of 0.0 Å for Ag, 0.8 Å for S, 0.9 Å for O and 1.2 Å for La", "hse06_gap_eV": 2.39, "r2scan_rvv10_gap_without_spin_orbit_coupling_eV": 1.77, "spin_orbit_coupling_included": true, "bare_ionisation_energy_eV": 4.94, "bare_electron_affinity_eV": 2.54}, "film": {"formula": "MoO3", "space_group": "Pnma", "lattice_lengths_A": [13.616, 3.687, 3.901], "face": "(100)", "cells_in_the_ending": 1, "outer_planes_before_relaxing": "O, MoO at 1.8 Å, O at 2.2 Å", "on_the_relaxed_bare_face": "each element's outermost atom lies at a depth of 0.0 Å for O and 1.6 Å for Mo", "note": "The lattice lengths are the unstrained crystal's, and the bare levels the strained film's.", "hse06_gap_eV": 3.2, "r2scan_rvv10_gap_without_spin_orbit_coupling_eV": 2.25, "spin_orbit_coupling_included": true, "bare_ionisation_energy_eV": 9.58, "bare_electron_affinity_eV": 6.37}, "fit": "4 cells of MoO₃(100) on 1 of AgLaOS(103), with [001] along [010], in 61.3 Å² and 160 atoms; the film is strained by +3.9% and +2.6% in the plane and −3.2% along its normal", "values": {"valence_offset_eV": -2.84, "conduction_offset_eV": -2.03, "work_of_separation_J_per_m2": 0.56, "shortest_distance_across_A": 2.25, "interface_dipole_eV": 1.8, "alignment": "staggered (type II), with the lower conduction edge in MoO₃ and the higher valence edge in AgLaOS"}, "standard_errors": {"valence_offset_eV": 0.2, "conduction_offset_eV": 0.2, "interface_dipole_eV": 0.2}, "definitions": {"valence_offset_eV": "The film's valence edge less the substrate's.", "conduction_offset_eV": "The film's conduction edge less the substrate's.", "work_of_separation_J_per_m2": "The energy to part the interface into two relaxed slabs, with the film still strained.", "shortest_distance_across_A": "The shortest distance between an atom of the substrate and one of the film.", "interface_dipole_eV": "How far joining raises the film's levels against the substrate's, from where a common vacuum level puts them.", "standard_errors": "Rough allowances for tied endings, a field in a slab, charge in r²SCAN's bands or a semimetal's gap on the k-mesh. They aren't statistical, and leave out the method's own error."}, "search": ["the learned potential PET-MAD, with D3's dispersion, relaxed 32 placings of 2 pairs of endings, and has a work of separation of 0.84 J/m² for this one", "AgLaOS ends, before relaxing and in one cell of its face, in Ag, LaOS at 1.3 Å, AgLaOS at 2.3 Å", "MoO₃ ends, before relaxing and in one cell of its face, in O, MoO at 1.8 Å, O at 2.2 Å"], "other_endings": ["in the same DFT with AgLaOS ending in AgLaOS, AgLaOS at 1.1 Å, AgLaOS at 2.5 Å, which ranks 0.03 J/m² behind: valence offset −2.88 eV, conduction offset −2.07 eV, dipole +1.24 eV and work of separation 0.51 J/m², with a bare ionisation energy of 5.46 eV for AgLaOS and O–Ag nearest across (its joined cell's furthest atom, of O, moved 0.48 Å; less sure, for a field in a slab and charge in r²SCAN's own bands)"], "bonding": "shortest distance across 2.25 Å (O–Ag, the film's atom first); contacts within 1.17 times their covalent radii and 0.7 Å of both atoms' shortest: O–Ag 1.6 per nm² at 2.25 Å, O–La 4.9 per nm² at 2.65–2.99 Å", "structure": {"cell_A": [[4.052, 0.0, 0.0], [0.0, 15.131, 0.0], [0.0, 0.0, 53.76]], "symbols": "Ag O S La La S Ag O Ag O S La La S Ag O Ag O S La La S Ag O Ag O S La La S Ag O Ag O S La La S Ag O Ag O S La La S Ag O Ag O S La La S Ag O Ag O S La La S O Ag O Mo O O O O Mo O O Mo O O O O Mo O O Mo O O O O Mo O O Mo O O O O Mo O O Mo O O O O Mo O O Mo O O O O Mo O O Mo O O O O Mo O O Mo O O O O Mo O O Mo O O O O Mo O O Mo O O O O Mo O O Mo O O O O Mo O O Mo O O O O Mo O", "substrate_atoms": 64, "positions_from_the_learned_potential_A": [[4.05, 3.94, 6.88], [0.0, 13.35, 7.76], [2.02, 3.0, 7.63], [4.05, 0.51, 8.03], [2.02, 12.59, 8.67], [0.0, 10.13, 8.66], [0.0, 7.53, 9.17], [2.03, 14.96, 8.93], [2.03, 9.24, 10.05], [4.05, 1.5, 10.1], [2.03, 6.32, 10.13], [4.05, 3.9, 10.32], [2.02, 0.78, 11.15], [0.0, 13.4, 11.09], [4.05, 10.76, 11.26], [2.03, 3.13, 11.28], [2.02, 12.34, 12.51], [0.0, 4.78, 12.48], [2.03, 9.69, 12.68], [0.0, 7.15, 12.7], [2.03, 4.06, 13.48], [0.0, 1.52, 13.5], [0.0, 13.98, 13.69], [2.03, 6.42, 13.69], [2.03, 0.48, 14.9], [0.0, 8.05, 14.9], [2.03, 12.95, 15.09], [0.0, 10.41, 15.12], [2.03, 7.31, 15.89], [0.0, 4.77, 15.92], [0.0, 2.11, 16.11], [2.03, 9.67, 16.11], [2.03, 3.74, 17.31], [0.0, 11.3, 17.31], [2.03, 1.07, 17.5], [0.0, 13.66, 17.53], [2.03, 10.57, 18.3], [0.0, 8.03, 18.33], [0.0, 5.36, 18.52], [2.03, 12.93, 18.52], [2.03, 6.99, 19.73], [0.0, 14.56, 19.73], [2.03, 4.33, 19.92], [0.0, 1.79, 19.94], [2.02, 13.82, 20.74], [0.01, 11.28, 20.69], [0.01, 8.68, 21.04], [2.03, 1.04, 20.9], [2.03, 10.4, 22.17], [4.05, 2.72, 22.05], [2.04, 7.61, 22.29], [0.0, 5.11, 22.39], [2.02, 1.99, 23.08], [0.01, 14.56, 23.2], [0.01, 11.75, 23.65], [2.03, 4.35, 23.32], [2.03, 13.51, 24.32], [0.03, 5.98, 24.56], [2.04, 10.79, 24.77], [0.04, 8.3, 25.0], [2.05, 5.25, 25.54], [3.98, 2.72, 25.35], [2.07, 7.51, 25.74], [2.0, 1.82, 26.39], [0.44, 10.72, 46.88], [0.69, 10.71, 45.23], [2.41, 10.71, 45.08], [0.36, 12.61, 44.74], [0.28, 10.72, 42.98], [2.29, 12.61, 42.66], [4.01, 12.61, 42.49], [0.19, 12.61, 40.83], [2.22, 10.72, 40.29], [1.98, 10.72, 38.63], [0.27, 10.69, 38.46], [2.31, 12.6, 38.14], [2.38, 10.73, 36.38], [0.37, 12.65, 36.07], [2.7, 12.6, 35.9], [2.47, 12.59, 34.24], [0.44, 10.71, 33.7], [0.66, 10.7, 32.05], [2.38, 10.67, 31.83], [0.34, 12.57, 31.56], [0.23, 10.71, 29.67], [2.24, 12.6, 29.38], [3.96, 12.6, 29.21], [0.15, 12.72, 27.56], [0.44, 14.5, 46.88], [0.69, 14.5, 45.23], [2.41, 14.5, 45.08], [0.36, 1.26, 44.74], [0.28, 14.5, 42.98], [2.29, 1.26, 42.66], [4.01, 1.27, 42.49], [0.19, 1.26, 40.83], [2.22, 14.51, 40.29], [1.98, 14.5, 38.63], [0.27, 14.47, 38.46], [2.31, 1.26, 38.14], [2.38, 14.51, 36.38], [0.37, 1.3, 36.07], [2.7, 1.25, 35.9], [2.47, 1.25, 34.24], [0.44, 14.49, 33.7], [0.67, 14.45, 32.05], [2.39, 14.49, 31.86], [0.36, 1.27, 31.48], [0.23, 14.46, 29.84], [2.26, 1.25, 29.44], [3.99, 1.22, 29.37], [0.28, 0.98, 27.71], [0.44, 3.15, 46.88], [0.69, 3.15, 45.23], [2.41, 3.15, 45.08], [0.36, 5.04, 44.74], [0.28, 3.15, 42.98], [2.29, 5.04, 42.66], [4.01, 5.05, 42.49], [0.19, 5.05, 40.83], [2.22, 3.16, 40.29], [1.98, 3.15, 38.63], [0.27, 3.12, 38.46], [2.31, 5.04, 38.14], [2.38, 3.16, 36.38], [0.37, 5.08, 36.07], [2.7, 5.04, 35.9], [2.47, 5.03, 34.24], [0.44, 3.14, 33.7], [0.66, 3.16, 32.05], [2.38, 3.16, 31.83], [0.32, 5.03, 31.44], [0.23, 3.15, 29.62], [2.23, 5.03, 29.34], [3.95, 5.05, 29.26], [0.16, 5.14, 27.55], [0.44, 6.94, 46.88], [0.69, 6.93, 45.23], [2.41, 6.93, 45.08], [0.36, 8.83, 44.74], [0.28, 6.94, 42.98], [2.29, 8.83, 42.66], [4.01, 8.83, 42.49], [0.19, 8.83, 40.83], [2.22, 6.94, 40.29], [1.98, 6.94, 38.63], [0.27, 6.9, 38.46], [2.31, 8.82, 38.14], [2.38, 6.94, 36.38], [0.37, 8.87, 36.07], [2.7, 8.82, 35.9], [2.47, 8.81, 34.24], [0.44, 6.92, 33.7], [0.65, 6.94, 32.04], [2.36, 6.91, 31.82], [0.31, 8.8, 31.47], [0.21, 6.92, 29.67], [2.23, 8.82, 29.39], [3.94, 8.84, 29.24], [0.13, 8.85, 27.56]], "relaxed_positions_A": [[4.05, 3.94, 6.88], [0.0, 13.35, 7.76], [2.02, 3.0, 7.63], [4.05, 0.51, 8.03], [2.02, 12.59, 8.67], [0.0, 10.13, 8.66], [0.0, 7.53, 9.17], [2.03, 14.96, 8.93], [2.03, 9.24, 10.05], [4.05, 1.5, 10.1], [2.03, 6.32, 10.13], [4.05, 3.9, 10.32], [2.02, 0.78, 11.15], [0.0, 13.4, 11.09], [4.05, 10.76, 11.26], [2.03, 3.13, 11.28], [2.02, 12.34, 12.51], [0.0, 4.78, 12.48], [2.03, 9.69, 12.68], [0.0, 7.15, 12.7], [2.03, 4.06, 13.48], [0.0, 1.52, 13.5], [0.0, 13.98, 13.69], [2.03, 6.42, 13.69], [2.03, 0.48, 14.9], [0.0, 8.05, 14.9], [2.03, 12.95, 15.09], [0.0, 10.41, 15.12], [2.03, 7.31, 15.89], [0.0, 4.77, 15.92], [0.0, 2.11, 16.11], [2.03, 9.67, 16.11], [2.03, 3.74, 17.31], [0.0, 11.3, 17.31], [2.03, 1.07, 17.5], [0.0, 13.66, 17.53], [2.03, 10.57, 18.3], [0.0, 8.03, 18.33], [0.0, 5.36, 18.52], [2.03, 12.93, 18.52], [2.03, 6.99, 19.73], [0.0, 14.56, 19.73], [2.03, 4.33, 19.92], [0.0, 1.79, 19.94], [2.03, 13.82, 20.72], [0.01, 11.3, 20.77], [0.01, 8.64, 20.96], [2.02, 1.04, 20.93], [2.04, 10.27, 22.2], [4.04, 2.73, 22.09], [2.03, 7.62, 22.33], [-0.0, 5.11, 22.35], [2.01, 2.01, 23.09], [0.01, 14.56, 23.29], [0.02, 11.74, 23.53], [2.01, 4.38, 23.32], [2.04, 13.5, 24.31], [0.02, 6.02, 24.55], [2.04, 10.91, 24.79], [0.03, 8.33, 24.96], [2.04, 5.28, 25.52], [3.9, 2.75, 25.47], [2.06, 7.57, 25.76], [1.91, 1.82, 26.46], [0.42, 10.68, 46.8], [0.68, 10.67, 45.15], [2.4, 10.67, 45.0], [0.35, 12.56, 44.66], [0.26, 10.68, 42.9], [2.27, 12.57, 42.59], [3.99, 12.57, 42.42], [0.18, 12.57, 40.76], [2.21, 10.68, 40.21], [1.97, 10.67, 38.55], [0.25, 10.64, 38.39], [2.3, 12.56, 38.07], [2.36, 10.68, 36.31], [0.35, 12.6, 35.99], [2.69, 12.56, 35.82], [2.45, 12.55, 34.16], [0.43, 10.66, 33.62], [0.68, 10.66, 31.97], [2.4, 10.64, 31.81], [0.36, 12.53, 31.51], [0.22, 10.66, 29.73], [2.23, 12.53, 29.4], [3.97, 12.56, 29.24], [0.15, 12.64, 27.59], [0.42, 14.46, 46.8], [0.68, 14.45, 45.15], [2.4, 14.45, 45.0], [0.35, 1.22, 44.66], [0.26, 14.46, 42.9], [2.27, 1.22, 42.59], [3.99, 1.22, 42.42], [0.18, 1.22, 40.76], [2.21, 14.46, 40.21], [1.97, 14.46, 38.55], [0.25, 14.43, 38.39], [2.3, 1.21, 38.07], [2.36, 14.47, 36.31], [0.35, 1.26, 35.99], [2.69, 1.21, 35.82], [2.45, 1.2, 34.16], [0.43, 14.44, 33.62], [0.7, 14.41, 31.97], [2.41, 14.43, 31.83], [0.39, 1.21, 31.46], [0.22, 14.4, 29.83], [2.29, 1.23, 29.4], [4.03, 1.18, 29.34], [0.3, 0.84, 27.69], [0.42, 3.11, 46.8], [0.68, 3.1, 45.15], [2.4, 3.1, 45.0], [0.35, 5.0, 44.66], [0.26, 3.11, 42.9], [2.27, 5.0, 42.59], [3.99, 5.0, 42.42], [0.18, 5.0, 40.76], [2.21, 3.11, 40.21], [1.97, 3.11, 38.55], [0.25, 3.08, 38.39], [2.3, 4.99, 38.07], [2.36, 3.12, 36.31], [0.35, 5.04, 35.99], [2.69, 4.99, 35.82], [2.45, 4.99, 34.16], [0.43, 3.1, 33.62], [0.66, 3.11, 31.97], [2.39, 3.12, 31.79], [0.35, 5.01, 31.43], [0.23, 3.13, 29.66], [2.25, 5.0, 29.33], [3.98, 5.01, 29.25], [0.18, 5.16, 27.55], [0.42, 6.89, 46.8], [0.68, 6.89, 45.15], [2.4, 6.89, 45.0], [0.35, 8.78, 44.66], [0.26, 6.89, 42.9], [2.27, 8.78, 42.59], [3.99, 8.79, 42.42], [0.18, 8.78, 40.76], [2.21, 6.9, 40.21], [1.97, 6.89, 38.55], [0.25, 6.86, 38.39], [2.3, 8.78, 38.07], [2.36, 6.9, 36.31], [0.35, 8.82, 35.99], [2.69, 8.77, 35.82], [2.45, 8.77, 34.16], [0.43, 6.88, 33.62], [0.67, 6.9, 31.97], [2.39, 6.88, 31.8], [0.34, 8.77, 31.47], [0.2, 6.91, 29.74], [2.22, 8.78, 29.39], [3.95, 8.79, 29.25], [0.12, 8.83, 27.57]], "largest_force_eV_per_A": 0.068}, "notes_on_the_results": {"warnings": ["The slab of AgLaOS carries a field, by which its levels are put 0.22 eV higher at the interface than in its middle. The values are less sure for that.", "In r²SCAN's narrower gaps the two crystals' bands overlap, so charge that passes between them may make the offsets too small."]}, "run_times": ["structure search with the learned potential PET-MAD and D3 (160 atoms): 512 s on 16 vCPUs (AMD EPYC).", "r²SCAN+rVV10 potentials and edges of a bulk crystal in our DFT code, 2 runs (8 to 16 atoms): 6 to 13 s each on 16 vCPUs (AMD EPYC, Intel Xeon).", "HSE06 band edges of a bulk crystal in our DFT code, 2 runs (8 to 16 atoms): 13 to 17 s each on 16 vCPUs (Intel Xeon).", "r²SCAN+rVV10 relaxation of a slab in our DFT code, 5 runs (64 to 160 atoms): 236 to 1,129 s each on 16 vCPUs (Intel Xeon).", "r²SCAN+rVV10 single point of a slab in our DFT code, 5 runs (64 to 160 atoms): 83 to 353 s each on 16 vCPUs (Intel Xeon)."]}